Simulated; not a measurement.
{"formula": "BaAuGe", "space_group": "P-6m2", "property": "plasma frequency and Fermi velocity", "method": {"name": "r²SCAN", "program": "The DFT code and BoltzTraP2 26.3.1", "known_error": "In our tests on 28 metals, its plasma frequencies missed the measured ones by 13% in the median and were mostly too high, most of all in the magnets Fe and FeSn, at 1.7 and 2.6 times the measured."}, "notes": ["BoltzTraP2 interpolated the bands from 216 irreducible k-points. The sums over the Fermi surface are at 300 K, without spin–orbit coupling. The plasma frequency is Drude's, unscreened. All electrons are taken to have one mean free path λ, which isn't calculated. Correlations that make electrons heavier are left out."], "caution": "The crystal's structure or ground state is in some doubt; see the notes after the results.", "structure": {"cell": {"a": 4.47, "c": 4.897}, "sites": [["Ba", "1a", 0, 0, 0], ["Au", "1d", "1/3", "2/3", 0.5], ["Ge", "1f", "2/3", "1/3", 0.5]], "relaxed_in": "r²SCAN", "starting_structure": "a guess, made by putting other elements into a known structure and scaling its cell"}, "values": {"plasma_frequency_eV": 4.07, "rms_fermi_velocity_1e5_m_per_s": 4.82, "resistivity_times_mean_free_path_1e-16_ohm_m2": 17.2, "lowest_plasma_frequency_eV": 1.71, "highest_plasma_frequency_eV": 4.84, "resistivity_times_mean_free_path_along_best_axis_1e-16_ohm_m2": 12.9, "resistivity_times_mean_free_path_along_worst_axis_1e-16_ohm_m2": 51.0}, "ground_state": {"method": "r²SCAN", "program": "dft", "energy_above_hull_meV_per_atom": 37, "magnetic_order": "none"}, "notes_on_the_results": {"notes": ["The plasma frequency is 4.84 eV in the ab plane and 1.71 along c, with a root mean square of 4.07. On their own k-mesh, these sums have 0.77 states per eV and atom at the Fermi level.", "The resistivity times λ is 12.9 × 10⁻¹⁶ Ω m² in the ab plane and 51.0 along c, with a harmonic mean of 17.2.", "The remaining notes are on the crystal's structure and ground state.", "The crystal's relaxation moved far from the starting structure."]}, "run_times": {"this_property": ["r²SCAN single point with band energies, 3 runs (3 atoms, 648 k-points): from 13 s (bands at 96 k-points) to 21 s (bands at 320 k-points) on 4 vCPUs (Intel Xeon), summing to 51 s.", "BoltzTraP2, band interpolation and Boltzmann transport, 2 runs (3 atoms, 3 bands): 9 s (216 irreducible k-points) and 10 s (96 irreducible k-points) on 4 vCPUs (Intel Xeon).", "Together these used 4.7 vCPU-minutes."]}}